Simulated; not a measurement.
{"material": "P4/nmm BaHI(001) on I-42m Cu₂HgGeS₄(001)", "family": "junctions of semiconductors and insulators", "design": {"substrate": "Cu2HgGeS4", "film": "BaHI", "fit": 1}, "method": "One abrupt interface between two stoichiometric slabs in vacuum, at 0 K, with the film strained to the substrate. Indices are on the axes of each space group's standard setting. Each crystal was relaxed beforehand in r²SCAN+rVV10 in VASP. The learned potential PET-MAD ranked its faces and endings, and with D3 chose the arrangement, and but for magnetic metals and some other magnets set the film's thinning and inner displacements and each slab's far face, which DFT holds as they are. r²SCAN+rVV10 in our DFT code (PAW, 480 eV, dipole correction) relaxed up to 6 Å on each side of the interface, and the same atoms of each slab alone, for up to three pairs of endings. The values are those of the pair with the highest work of separation less the cost of its two cuts, which is the potential's less what the bare slabs gain in DFT. Band edges are those of the unstrained bulk crystals in HSE06, plus any spin–orbit shift from r²SCAN in VASP, lined up by the atoms' potentials in each slab's middle, and followed to the interface along any field there.", "check_against_measurements": {"summary": "The valence offsets were compared with published measurements on 103 pairs, whatever face was measured, and the conduction offsets on 40, many of them derived from measured gaps. They were 0.91 and 0.93 eV off (root mean square). Half of the valence offsets were within 0.38 eV, but 19 missed by over 1 eV, and the worst by 3.9 eV. Sorted afterwards, those with a face that is said to be made neutral by a partly filled plane, or with a warning of a field, did no better than predicting no change, and those with a gap of over 6 eV were about 1.2 eV off. The work and the dipole are unchecked. About a fifth of the library was added after this comparison: most of its magnets, ordered alloys and semimetals, every crystal of over 24 atoms, and those with Pr, Nd or a noble gas.", "properties": {"valence offset": {"bar": "missed, with a mean error in a change of 0.92 eV, against a bar of 0.35 and 1.76 for predicting no change", "least_change_taken_as_resolved": "0.95 eV"}, "conduction offset": {"bar": "missed, with a mean error in a change of 0.70 eV, against a bar of 0.35 and 1.42 for predicting no change", "least_change_taken_as_resolved": "0.95 eV"}}}, "warnings": ["Spin–orbit coupling may close or invert Cu₂HgGeS₄'s gap, which these edges don't allow for, so they may be out by a few tenths of an eV.", "Nothing tests how far the two crystals would react in time, or whether this interface could be grown. Other faces, endings or oxygen contents can give very different values."], "caution": "Some of these results are doubtful; see the notes after them.", "substrate": {"formula": "Cu2HgGeS4", "space_group": "I-42m", "lattice_lengths_A": [5.491, 5.491, 10.44], "face": "(001)", "cells_in_the_ending": 1, "outer_planes_before_relaxing": "Cu, S₂ at 1.2 Å, HgGe at 2.6 Å (the cut goes through a plane of Cu₂, and leaves it partly filled, with Cu)", "on_the_relaxed_bare_face": "each element's outermost atom lies at a depth of 0.0 Å for Cu, 0.1 Å for S, 1.5 Å for Hg and 1.6 Å for Ge", "hse06_gap_eV": 1.08, "r2scan_rvv10_gap_without_spin_orbit_coupling_eV": 0.31, "spin_orbit_coupling_included": true, "bare_ionisation_energy_eV": 5.49, "bare_electron_affinity_eV": 4.41}, "film": {"formula": "BaHI", "space_group": "P4/nmm", "lattice_lengths_A": [4.715, 4.715, 7.7], "face": "(001)", "cells_in_the_ending": 1, "outer_planes_before_relaxing": "I, Ba at 1.3 Å, H₂ at 2.6 Å", "on_the_relaxed_bare_face": "each element's outermost atom lies at a depth of 0.0 Å for I, 1.3 Å for Ba and 2.5 Å for H", "note": "The lattice lengths are the unstrained crystal's, and the bare levels the strained film's.", "hse06_gap_eV": 3.49, "r2scan_rvv10_gap_without_spin_orbit_coupling_eV": 3.06, "spin_orbit_coupling_included": true, "bare_ionisation_energy_eV": 6.03, "bare_electron_affinity_eV": 2.53}, "fit": "5 cells of BaHI(001) on 4 of Cu₂HgGeS₄(001), with [2-10] along [100], in 120.6 Å² and 250 atoms; the film is strained by +4.2% and +4.2% in the plane and −3.7% along its normal", "values": {"valence_offset_eV": -0.97, "conduction_offset_eV": 1.44, "work_of_separation_J_per_m2": 0.23, "shortest_distance_across_A": 2.79, "interface_dipole_eV": -0.43, "alignment": "straddling (type I), with the lower conduction edge in Cu₂HgGeS₄ and the higher valence edge in Cu₂HgGeS₄"}, "standard_errors": {}, "definitions": {"valence_offset_eV": "The film's valence edge less the substrate's.", "conduction_offset_eV": "The film's conduction edge less the substrate's.", "work_of_separation_J_per_m2": "The energy to part the interface into two relaxed slabs, with the film still strained.", "shortest_distance_across_A": "The shortest distance between an atom of the substrate and one of the film.", "interface_dipole_eV": "How far joining raises the film's levels against the substrate's, from where a common vacuum level puts them."}, "search": ["the learned potential PET-MAD, with D3's dispersion, relaxed 32 placings, and has a work of separation of 0.22 J/m² for this one", "Cu₂HgGeS₄ ends, before relaxing and in one cell of its face, in Cu, S₂ at 1.2 Å, HgGe at 2.6 Å (the cut goes through a plane of Cu₂, and leaves it partly filled, with Cu)", "BaHI ends, before relaxing and in one cell of its face, in I, Ba at 1.3 Å, H₂ at 2.6 Å"], "other_endings": [], "bonding": "shortest distance across 2.79 Å (I–Cu, the film's atom first); contacts within 1.17 times their covalent radii and 0.7 Å of both atoms' shortest: I–Cu 1.7 per nm² at 2.79–2.91 Å", "structure": {"cell_A": [[10.982, 0.0, 0.0], [0.0, 10.982, 0.0], [0.0, 0.0, 60.48]], "symbols": "Cu S S Hg Ge S S Cu Cu S S Hg Ge S S Cu Cu S S Hg Ge S S Cu Cu S S Hg Ge S S Cu Cu S S Hg Ge S S Cu Cu S S Hg Ge S S Cu Cu S S Hg Ge S S Cu Cu S S Hg Ge S S Cu Cu S S Hg Ge S S Cu Cu S S Hg Ge S S Cu Cu S S Hg Ge S S Cu Cu S S Hg Ge S S Cu Cu S S Hg Ge S S Cu Cu S S Hg Ge S S Cu Cu S S Hg Ge S S Cu Cu S S Hg Ge S S Cu Cu S S Hg Ge S S Cu Cu S S Hg Ge S S Cu Cu S S Hg Ge S S Cu Cu S S Hg Ge S S Cu I Ba H H Ba I I Ba H H Ba I I Ba H H Ba I I Ba H H Ba I I Ba H H Ba I I Ba H H Ba I I Ba H H Ba I I Ba H H Ba I I Ba H H Ba I I Ba H H Ba I I Ba H H Ba I I Ba H H Ba I I Ba H H Ba I I Ba H H Ba I I Ba H H Ba I", "substrate_atoms": 160, "positions_from_the_learned_potential_A": [[5.49, 2.76, 6.83], [3.84, 1.44, 6.97], [1.67, 4.07, 6.97], [10.98, 10.98, 8.3], [2.75, 2.75, 8.43], [1.49, 1.5, 9.82], [4.0, 3.99, 9.82], [2.75, 10.98, 11.0], [0.0, 2.74, 11.01], [1.24, 4.26, 12.2], [4.26, 1.24, 12.2], [2.75, 2.75, 13.61], [0.0, 0.0, 13.61], [4.26, 4.26, 15.03], [1.24, 1.24, 15.03], [0.0, 2.75, 16.22], [2.75, 0.0, 16.22], [3.98, 1.51, 17.42], [1.51, 3.98, 17.42], [0.0, 0.0, 18.83], [2.75, 2.75, 18.83], [1.51, 1.51, 20.25], [3.98, 3.98, 20.25], [2.75, 0.0, 21.44], [0.0, 2.75, 21.44], [1.24, 4.26, 22.64], [4.26, 1.24, 22.64], [2.75, 2.75, 24.05], [0.0, 0.0, 24.05], [4.26, 4.26, 25.47], [1.24, 1.24, 25.47], [10.97, 2.74, 26.65], [2.7, 10.93, 26.66], [3.98, 1.48, 27.78], [1.46, 4.03, 27.81], [10.98, 10.97, 29.43], [2.74, 2.76, 29.13], [1.68, 1.5, 30.66], [3.88, 4.06, 30.55], [0.01, 2.81, 30.8], [5.49, 8.25, 6.83], [3.84, 6.93, 6.97], [1.67, 9.56, 6.97], [10.98, 5.49, 8.3], [2.75, 8.24, 8.43], [1.49, 6.99, 9.82], [4.0, 9.48, 9.82], [2.75, 5.49, 11.0], [0.0, 8.23, 11.01], [1.24, 9.75, 12.2], [4.26, 6.73, 12.2], [2.75, 8.24, 13.61], [0.0, 5.49, 13.61], [4.26, 9.75, 15.03], [1.24, 6.73, 15.03], [0.0, 8.24, 16.22], [2.75, 5.49, 16.22], [3.98, 7.0, 17.42], [1.51, 9.47, 17.42], [0.0, 5.49, 18.83], [2.75, 8.24, 18.83], [1.51, 7.0, 20.25], [3.98, 9.47, 20.25], [2.75, 5.49, 21.44], [0.0, 8.24, 21.44], [1.24, 9.75, 22.64], [4.26, 6.73, 22.64], [2.75, 8.24, 24.05], [0.0, 5.49, 24.05], [4.26, 9.75, 25.47], [1.24, 6.73, 25.47], [10.97, 8.22, 26.66], [2.76, 5.5, 26.66], [3.99, 7.03, 27.83], [1.45, 9.47, 27.89], [0.02, 5.5, 29.42], [2.73, 8.24, 29.25], [1.7, 6.9, 30.76], [3.81, 9.56, 30.7], [10.94, 8.1, 31.13], [0.0, 2.76, 6.83], [9.33, 1.44, 6.97], [7.16, 4.07, 6.97], [5.49, 10.98, 8.3], [8.24, 2.75, 8.43], [6.99, 1.5, 9.82], [9.49, 3.99, 9.82], [8.24, 10.98, 11.0], [5.49, 2.74, 11.01], [6.73, 4.26, 12.2], [9.75, 1.24, 12.2], [8.24, 2.75, 13.61], [5.49, 0.0, 13.61], [9.75, 4.26, 15.03], [6.73, 1.24, 15.03], [5.49, 2.75, 16.22], [8.24, 0.0, 16.22], [9.47, 1.51, 17.42], [7.0, 3.98, 17.42], [5.49, 0.0, 18.83], [8.24, 2.75, 18.83], [7.0, 1.51, 20.25], [9.47, 3.98, 20.25], [8.24, 0.0, 21.44], [5.49, 2.75, 21.44], [6.73, 4.26, 22.64], [9.75, 1.24, 22.64], [8.24, 2.75, 24.05], [5.49, 0.0, 24.05], [9.75, 4.26, 25.47], [6.73, 1.24, 25.47], [5.49, 2.74, 26.64], [8.24, 10.98, 26.68], [9.51, 1.48, 27.86], [7.0, 3.98, 27.81], [5.43, 10.95, 29.3], [8.23, 2.73, 29.22], [7.13, 1.36, 30.63], [9.28, 4.06, 30.71], [5.48, 2.69, 30.75], [0.0, 8.25, 6.83], [9.33, 6.93, 6.97], [7.16, 9.56, 6.97], [5.49, 5.49, 8.3], [8.24, 8.24, 8.43], [6.99, 6.99, 9.82], [9.49, 9.48, 9.82], [8.24, 5.49, 11.0], [5.49, 8.23, 11.01], [6.73, 9.75, 12.2], [9.75, 6.73, 12.2], [8.24, 8.24, 13.61], [5.49, 5.49, 13.61], [9.75, 9.75, 15.03], [6.73, 6.73, 15.03], [5.49, 8.24, 16.22], [8.24, 5.49, 16.22], [9.47, 7.0, 17.42], [7.0, 9.47, 17.42], [5.49, 5.49, 18.83], [8.24, 8.24, 18.83], [7.0, 7.0, 20.25], [9.47, 9.47, 20.25], [8.24, 5.49, 21.44], [5.49, 8.24, 21.44], [6.73, 9.75, 22.64], [9.75, 6.73, 22.64], [8.24, 8.24, 24.05], [5.49, 5.49, 24.05], [9.75, 9.75, 25.47], [6.73, 6.73, 25.47], [5.51, 8.25, 26.65], [8.26, 5.52, 26.67], [9.5, 6.99, 27.9], [7.01, 9.47, 27.88], [5.53, 5.53, 29.25], [8.24, 8.23, 29.3], [7.1, 6.91, 30.72], [9.37, 9.52, 30.79], [5.51, 8.31, 31.11], [2.57, 7.85, 53.65], [5.87, 8.95, 52.31], [4.76, 6.75, 51.09], [3.66, 10.05, 51.09], [2.56, 7.85, 49.85], [5.86, 8.95, 48.63], [2.57, 7.85, 46.22], [5.87, 8.95, 44.98], [4.76, 6.75, 43.71], [3.67, 10.05, 43.71], [2.57, 7.85, 42.45], [5.86, 8.95, 41.21], [2.57, 7.85, 38.8], [5.87, 8.96, 37.56], [4.77, 6.81, 36.31], [3.68, 10.03, 36.31], [2.55, 7.85, 35.01], [5.91, 9.04, 33.85], [4.77, 1.26, 53.65], [8.06, 2.36, 52.31], [6.96, 0.16, 51.09], [5.86, 3.46, 51.09], [4.76, 1.26, 49.85], [8.06, 2.36, 48.63], [4.77, 1.26, 46.22], [8.06, 2.36, 44.98], [6.96, 0.16, 43.71], [5.87, 3.46, 43.71], [4.77, 1.26, 42.45], [8.06, 2.36, 41.21], [4.77, 1.26, 38.8], [8.07, 2.36, 37.56], [6.95, 0.15, 36.34], [5.86, 3.47, 36.36], [4.77, 1.29, 35.12], [8.07, 2.39, 33.99], [9.16, 10.05, 53.65], [1.47, 0.16, 52.31], [0.37, 8.95, 51.09], [10.25, 1.27, 51.09], [9.15, 10.05, 49.85], [1.47, 0.16, 48.63], [9.16, 10.05, 46.22], [1.47, 0.16, 44.98], [0.37, 8.95, 43.71], [10.26, 1.26, 43.71], [9.16, 10.05, 42.45], [1.47, 0.16, 41.21], [9.16, 10.05, 38.8], [1.47, 0.14, 37.55], [0.35, 8.91, 36.3], [10.27, 1.25, 36.34], [9.17, 10.05, 35.04], [1.45, 0.09, 33.9], [0.38, 3.46, 53.65], [3.67, 4.55, 52.31], [2.57, 2.36, 51.09], [1.47, 5.66, 51.09], [0.37, 3.46, 49.85], [3.67, 4.56, 48.63], [0.37, 3.46, 46.22], [3.67, 4.56, 44.98], [2.57, 2.36, 43.71], [1.47, 5.66, 43.71], [0.37, 3.46, 42.45], [3.67, 4.56, 41.21], [0.37, 3.46, 38.8], [3.66, 4.58, 37.56], [2.55, 2.35, 36.34], [1.43, 5.68, 36.31], [0.36, 3.45, 35.07], [3.66, 4.59, 33.99], [6.96, 5.65, 53.65], [10.26, 6.75, 52.31], [9.16, 4.55, 51.09], [8.05, 7.86, 51.09], [6.95, 5.65, 49.85], [10.26, 6.75, 48.63], [6.96, 5.66, 46.22], [10.26, 6.75, 44.98], [9.16, 4.56, 43.71], [8.06, 7.85, 43.71], [6.96, 5.65, 42.45], [10.26, 6.75, 41.21], [6.96, 5.66, 38.8], [10.26, 6.76, 37.56], [9.17, 4.6, 36.33], [8.06, 7.85, 36.3], [6.97, 5.67, 35.09], [10.22, 6.72, 33.76]], "relaxed_positions_A": [[5.49, 2.76, 6.83], [3.84, 1.44, 6.97], [1.67, 4.07, 6.97], [10.98, 10.98, 8.3], [2.75, 2.75, 8.43], [1.49, 1.5, 9.82], [4.0, 3.99, 9.82], [2.75, 10.98, 11.0], [0.0, 2.74, 11.01], [1.24, 4.26, 12.2], [4.26, 1.24, 12.2], [2.75, 2.75, 13.61], [0.0, 0.0, 13.61], [4.26, 4.26, 15.03], [1.24, 1.24, 15.03], [0.0, 2.75, 16.22], [2.75, 0.0, 16.22], [3.98, 1.51, 17.42], [1.51, 3.98, 17.42], [0.0, 0.0, 18.83], [2.75, 2.75, 18.83], [1.51, 1.51, 20.25], [3.98, 3.98, 20.25], [2.75, 0.0, 21.44], [0.0, 2.75, 21.44], [1.24, 4.26, 22.64], [4.26, 1.24, 22.64], [2.75, 2.75, 24.05], [0.0, 0.0, 24.05], [4.26, 4.26, 25.47], [1.24, 1.24, 25.47], [10.97, 2.74, 26.65], [2.7, 10.93, 26.66], [3.98, 1.48, 27.78], [1.46, 4.03, 27.82], [10.98, 10.96, 29.44], [2.75, 2.76, 29.14], [1.68, 1.5, 30.66], [3.87, 4.05, 30.57], [0.0, 2.79, 30.82], [5.49, 8.25, 6.83], [3.84, 6.93, 6.97], [1.67, 9.56, 6.97], [10.98, 5.49, 8.3], [2.75, 8.24, 8.43], [1.49, 6.99, 9.82], [4.0, 9.48, 9.82], [2.75, 5.49, 11.0], [0.0, 8.23, 11.01], [1.24, 9.75, 12.2], [4.26, 6.73, 12.2], [2.75, 8.24, 13.61], [0.0, 5.49, 13.61], [4.26, 9.75, 15.03], [1.24, 6.73, 15.03], [0.0, 8.24, 16.22], [2.75, 5.49, 16.22], [3.98, 7.0, 17.42], [1.51, 9.47, 17.42], [0.0, 5.49, 18.83], [2.75, 8.24, 18.83], [1.51, 7.0, 20.25], [3.98, 9.47, 20.25], [2.75, 5.49, 21.44], [0.0, 8.24, 21.44], [1.24, 9.75, 22.64], [4.26, 6.73, 22.64], [2.75, 8.24, 24.05], [0.0, 5.49, 24.05], [4.26, 9.75, 25.47], [1.24, 6.73, 25.47], [10.97, 8.22, 26.66], [2.76, 5.5, 26.65], [3.99, 7.02, 27.84], [1.45, 9.47, 27.88], [0.02, 5.52, 29.41], [2.74, 8.24, 29.26], [1.71, 6.91, 30.76], [3.8, 9.57, 30.7], [10.92, 8.05, 31.2], [0.0, 2.76, 6.83], [9.33, 1.44, 6.97], [7.16, 4.07, 6.97], [5.49, 10.98, 8.3], [8.24, 2.75, 8.43], [6.99, 1.5, 9.82], [9.49, 3.99, 9.82], [8.24, 10.98, 11.0], [5.49, 2.74, 11.01], [6.73, 4.26, 12.2], [9.75, 1.24, 12.2], [8.24, 2.75, 13.61], [5.49, 0.0, 13.61], [9.75, 4.26, 15.03], [6.73, 1.24, 15.03], [5.49, 2.75, 16.22], [8.24, 0.0, 16.22], [9.47, 1.51, 17.42], [7.0, 3.98, 17.42], [5.49, 0.0, 18.83], [8.24, 2.75, 18.83], [7.0, 1.51, 20.25], [9.47, 3.98, 20.25], [8.24, 0.0, 21.44], [5.49, 2.75, 21.44], [6.73, 4.26, 22.64], [9.75, 1.24, 22.64], [8.24, 2.75, 24.05], [5.49, 0.0, 24.05], [9.75, 4.26, 25.47], [6.73, 1.24, 25.47], [5.49, 2.74, 26.65], [8.24, 10.99, 26.67], [9.52, 1.48, 27.86], [7.01, 3.98, 27.82], [5.44, 10.94, 29.3], [8.24, 2.73, 29.22], [7.13, 1.36, 30.63], [9.29, 4.06, 30.71], [5.49, 2.7, 30.77], [0.0, 8.25, 6.83], [9.33, 6.93, 6.97], [7.16, 9.56, 6.97], [5.49, 5.49, 8.3], [8.24, 8.24, 8.43], [6.99, 6.99, 9.82], [9.49, 9.48, 9.82], [8.24, 5.49, 11.0], [5.49, 8.23, 11.01], [6.73, 9.75, 12.2], [9.75, 6.73, 12.2], [8.24, 8.24, 13.61], [5.49, 5.49, 13.61], [9.75, 9.75, 15.03], [6.73, 6.73, 15.03], [5.49, 8.24, 16.22], [8.24, 5.49, 16.22], [9.47, 7.0, 17.42], [7.0, 9.47, 17.42], [5.49, 5.49, 18.83], [8.24, 8.24, 18.83], [7.0, 7.0, 20.25], [9.47, 9.47, 20.25], [8.24, 5.49, 21.44], [5.49, 8.24, 21.44], [6.73, 9.75, 22.64], [9.75, 6.73, 22.64], [8.24, 8.24, 24.05], [5.49, 5.49, 24.05], [9.75, 9.75, 25.47], [6.73, 6.73, 25.47], [5.51, 8.25, 26.66], [8.26, 5.51, 26.67], [9.49, 6.99, 27.9], [7.02, 9.47, 27.87], [5.53, 5.54, 29.27], [8.24, 8.23, 29.3], [7.09, 6.92, 30.72], [9.38, 9.5, 30.79], [5.52, 8.34, 31.15], [2.57, 7.86, 53.68], [5.86, 8.95, 52.34], [4.76, 6.76, 51.12], [3.66, 10.06, 51.12], [2.56, 7.86, 49.88], [5.86, 8.96, 48.66], [2.57, 7.86, 46.25], [5.86, 8.95, 45.01], [4.76, 6.76, 43.74], [3.67, 10.05, 43.74], [2.57, 7.86, 42.48], [5.86, 8.96, 41.24], [2.57, 7.86, 38.83], [5.87, 8.96, 37.62], [4.79, 6.82, 36.34], [3.68, 10.04, 36.34], [2.55, 7.85, 35.08], [5.91, 9.03, 33.83], [4.77, 1.27, 53.68], [8.06, 2.36, 52.34], [6.96, 0.17, 51.12], [5.85, 3.47, 51.12], [4.76, 1.27, 49.88], [8.06, 2.37, 48.66], [4.76, 1.27, 46.25], [8.06, 2.37, 45.01], [6.96, 0.17, 43.74], [5.86, 3.47, 43.74], [4.76, 1.27, 42.48], [8.06, 2.37, 41.24], [4.76, 1.27, 38.83], [8.07, 2.37, 37.6], [6.95, 0.15, 36.36], [5.86, 3.47, 36.38], [4.76, 1.29, 35.15], [8.07, 2.39, 33.99], [9.16, 10.05, 53.68], [1.47, 0.17, 52.34], [0.37, 8.95, 51.12], [10.25, 1.27, 51.12], [9.15, 10.05, 49.88], [1.47, 0.17, 48.66], [9.16, 10.05, 46.25], [1.47, 0.17, 45.01], [0.37, 8.95, 43.74], [10.25, 1.27, 43.74], [9.16, 10.05, 42.48], [1.47, 0.17, 41.24], [9.16, 10.05, 38.83], [1.46, 0.15, 37.59], [0.35, 8.9, 36.33], [10.27, 1.26, 36.36], [9.17, 10.05, 35.09], [1.43, 0.08, 33.88], [0.37, 3.46, 53.68], [3.67, 4.56, 52.34], [2.56, 2.36, 51.12], [1.46, 5.67, 51.12], [0.36, 3.46, 49.88], [3.66, 4.56, 48.66], [0.37, 3.47, 46.25], [3.67, 4.56, 45.01], [2.57, 2.37, 43.74], [1.47, 5.66, 43.74], [0.37, 3.46, 42.48], [3.66, 4.56, 41.24], [0.37, 3.47, 38.83], [3.66, 4.58, 37.6], [2.55, 2.35, 36.35], [1.42, 5.68, 36.34], [0.37, 3.45, 35.12], [3.67, 4.6, 33.99], [6.96, 5.66, 53.68], [10.25, 6.76, 52.34], [9.15, 4.56, 51.12], [8.05, 7.86, 51.12], [6.95, 5.66, 49.88], [10.25, 6.76, 48.66], [6.96, 5.66, 46.25], [10.26, 6.76, 45.01], [9.15, 4.56, 43.74], [8.06, 7.86, 43.74], [6.96, 5.66, 42.48], [10.25, 6.76, 41.24], [6.96, 5.66, 38.83], [10.25, 6.76, 37.62], [9.18, 4.62, 36.34], [8.07, 7.85, 36.32], [6.97, 5.66, 35.12], [10.23, 6.73, 33.7]], "largest_force_eV_per_A": 0.041}, "notes_on_the_results": {"known_limit": "Our DFT code often warns that a k-mesh, which is shifted off Γ, lacks the crystal's symmetry. For 107 bulk crystals with that warning, the HSE06 gaps were within 0.1 eV of VASP's. Its effect on the slabs is untested. ", "warnings": ["Cu₂HgGeS₄'s bare levels, and so the dipole, are those of its partly filled plane, and may be far from a real surface's. So may the line-up, where the crystals hardly bond.", "In the slab of BaHI, the elements' potentials have shifted from the bulk's by amounts that differ by 0.33 eV, and their mean places its edges."]}, "run_times": ["structure search with the learned potential PET-MAD and D3 (250 atoms): 533 s on 16 vCPUs (AMD EPYC).", "r²SCAN+rVV10 potentials and edges of a bulk crystal in our DFT code, 2 runs (6 to 8 atoms): 5 to 6 s each on 16 vCPUs (AMD EPYC, Intel Xeon).", "HSE06 band edges of a bulk crystal in our DFT code, 2 runs (6 to 8 atoms): 8 to 14 s each on 16 vCPUs (AMD EPYC).", "r²SCAN+rVV10 relaxation of a slab in our DFT code, 3 runs (90 to 250 atoms): 182 to 854 s each on 16 vCPUs (Intel Xeon).", "r²SCAN+rVV10 single point of a slab in our DFT code, 3 runs (90 to 250 atoms): 95 to 438 s each on 16 vCPUs (Intel Xeon)."]}